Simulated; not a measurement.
{"property": "how strain changes a point defect's energies", "host": "α-quartz", "formula": "SiO2", "defect": "N on a site of O paired with an interstitial H", "symbol": "N_O–H_i", "method": "Plane-wave PAW DFT, in a supercell of 144 sites with one k-point away from Γ, Gaussian smearing of 0.01 eV and no symmetry, at 0 K and without vibrations, dispersion or spin–orbit coupling. Each charge starts from its own lowest site, structure and spin, which a search of many sites, rebonded shapes and random moves had found in r²SCAN and HSE06, without strain and with an older build. HSE06 relaxed the atoms to 0.005 eV/Å without strain, and to 0.01 at each strain of the series. DD-r²SCAN and r²SCAN each moved the atoms again, without strain. Each method has its own lattice and elastic constants, and its cutoff's middle is 510 eV in HSE06, 570 eV in DD-r²SCAN and 570 eV in r²SCAN. DD-r²SCAN is a dielectric-dependent global hybrid on r²SCAN, whose 41.7% of exact exchange is the inverse of r²SCAN's optical permittivity. G₀W₀ gives only the slope of the host's gap, on r²SCAN's orbitals and lattice and among 4×4×2 k-points, and warned that its gap or screening isn't converged. Each relaxed cell was searched for lower electronic states, with an open shell's net spin held. A strained one starts from the unstrained structure and magnetic order, so another form may come lower under strain. Dipoles come from the stress less the perfect supercell's, averaged over the defect's own symmetry. Charged formation energies have Kumagai and Oba's correction, with r²SCAN's static permittivity and its slope in the strain. Their dipoles take the band edge's own slope, in place of the program's estimated offset.", "known_error": "Against measurements, and as a share of their mean size, HSE06 missed the volumes of 12 dopants in Si, Ge, GaAs and diamond by 20% on average, the pressure shifts of 16 levels in Si, Ge, GaAs and InP by 19%, and the traceless dipoles of 6 defects in Si and diamond by 26%, with every clear sign right. Most of those levels' shifts are largely the band's own. No other host was checked, and so no oxide or nitride.", "definitions": "Strain and stress are positive in tension. The conventional cell's a lies along x and its b in the plane of x and y, and tensors are listed as xx, yy, zz, yz, xz and xy. The elastic dipole is minus the formation energy's slope in the strain, with the atoms' chemical potentials fixed. The relaxation volume is that energy's slope in the pressure, where 1 Å³ is 6.24 meV/GPa. It's the crystal's change of volume at a fixed number of sites. An atom's listed neighbours are only its nearest, and may leave out bonds that are over about a tenth longer. A charged defect's values depend on where its electrons go, and have the Fermi level tied to the valence band's top unless they name the conduction band. Where a strain splits either edge, dipoles and slopes take its mean, while the series takes the highest valence state and the lowest conduction one. Under biaxial strain the crystal is a film on the named plane with a free face, and under uniaxial stress a bar along the named direction with free sides, both by linear elasticity. Slopes are for the printed orientation under each equivalent plane or direction. The series takes at each sign the one that lowers the energy most, as if the defect could turn. Each charge is oriented and turned by itself, so the difference of two charges' printed slopes needn't be a level's. The values hold only for the printed form and its copies under the host's symmetry. Any form on an unlike site or along an unlike bond wasn't strained, though it can lie close in energy and have slopes of the other sign.", "notes": ["In this host relaxation volumes, and the slopes that follow from them, can depend on the supercell's size. In r²SCAN a larger supercell changed 5 of 14 tested states' relaxation volumes in this host by 12 to 26%.", "A charged state's volume from the pressure series' energies is rough in this host. A level that involves a strongly relaxed state can depend on the cell. ", "By the search it can also take the charge -2, at which it wasn't strained.", "All the methods share a supercell and k-point that needn't have the host's symmetry. Where an unpaired electron has nearly equal orbitals to choose from, that can pick one or turn the dipole."], "host_crystal": {"space_group": "P3_221", "a_b_c_Å": {"HSE06": [4.982, 4.982, 5.467], "DD-r²SCAN": [4.904, 4.904, 5.392], "r²SCAN": [4.919, 4.919, 5.416]}, "volume_per_atom_Å3": {"HSE06": 13.06, "DD-r²SCAN": 12.48, "r²SCAN": 12.61}, "bulk_modulus_GPa": {"HSE06": 32, "DD-r²SCAN": 36, "r²SCAN": 38}, "elastic_constants_in_HSE06_GPa": {"C11": 87, "C12": -3, "C13": 7, "C14": 20, "C24": -20, "C33": 94, "C44": 55, "C56": 20, "C66": 45}, "band_gap_eV": {"HSE06": 7.7, "DD-r²SCAN": 10.63, "r²SCAN": 6.61}, "gap_under_pressure_meV_per_GPa": {"HSE06": 105.0, "DD-r²SCAN": 129.0, "r²SCAN": 93.1, "G₀W₀": 77.2}, "dipole_to_add_per_unit_charge_for_the_conduction_band_in_HSE06_eV": [3.5, 3.5, 3.0, 0.0, 0.0, 0.0]}, "states": [{"charge": 1, "net_spin_μB": 1, "structure_in_HSE06": {"point_group_within_0.04_Å": "1", "in_words": "One N has 1 H at 1.03 Å and 2 Si at 1.81 Å, and lies 0.34 Å from a site of O, which in the perfect crystal has 2 neighbours at a mean 1.61 Å. One H lies between the sites, with 1 N at 1.03 Å. The largest moments, in μB, are 0.76 on N.", "nearest_atoms_Å": ["N -0.05 -0.51 0.02", "H 0.05 0.51 -0.02", "Si -1.53 -1.06 -0.87", "Si 1.17 -1.31 1.09"]}, "Bader_charges_and_volumes_in_HSE06": "N -1.36 e and 16.3 Å³; H +0.50 e and 2.8 Å³; the perfect host's O -1.68 e and 18.2 Å³; the perfect host's Si +3.35 e and 2.7 Å³", "elastic_dipole_eV": {"HSE06": [0.8, -0.5, 1.5, -1.0, 1.2, -0.3], "DD-r²SCAN": [0.8, -0.8, 1.4, -0.9, 1.1, -0.3], "r²SCAN": [0.7, -0.5, 1.4, -0.9, 0.9, -0.3]}, "relaxation_volume_Å3": {"HSE06": 2.6, "DD-r²SCAN": 1.9, "r²SCAN": 1.9}, "relaxation_volume_with_the_Fermi_level_at_the_conduction_band_Å3": {"HSE06": 19.4, "DD-r²SCAN": 22.6, "r²SCAN": 16.8}, "slopes_of_the_formation_energy": {"meV_per_%_of_biaxial_strain": {"(0 0 1)": {"HSE06": 0, "DD-r²SCAN": 2, "r²SCAN": 2}}, "meV_per_%_of_strain_under_uniaxial_stress": {"[1 0 0]": {"HSE06": -10, "DD-r²SCAN": -12, "r²SCAN": -10}, "[1 1 0]": {"HSE06": 12, "DD-r²SCAN": 14, "r²SCAN": 12}, "[0 1 0]": {"HSE06": -1, "DD-r²SCAN": 0, "r²SCAN": 0}}}}, {"charge": 0, "net_spin_μB": 0, "structure_in_HSE06": {"point_group_within_0.1_Å": "1", "in_words": "One H lies between the sites, with 1 N at 1.01 Å. One N has 1 H at 1.01 Å and 2 Si at 1.69 to 1.70 Å, and lies 0.24 Å from a site of O, which in the perfect crystal has 2 neighbours at a mean 1.61 Å.", "nearest_atoms_Å": ["H 0.04 -0.50 0.03", "N -0.04 0.50 -0.03", "Si -1.49 0.99 0.70", "Si 1.06 1.18 -1.12"]}, "Bader_charges_and_volumes_in_HSE06": "H +0.43 e and 3.3 Å³; N -2.01 e and 18.5 Å³", "elastic_dipole_eV": {"HSE06": [2.6, 0.3, 0.6, 0.5, -1.6, -0.4], "DD-r²SCAN": [2.6, 0.2, 0.6, 0.6, -1.6, -0.4], "r²SCAN": [2.6, 0.3, 0.8, 0.5, -1.6, -0.3]}, "relaxation_volume_Å3": {"HSE06": 6.2, "DD-r²SCAN": 5.2, "r²SCAN": 5.5}, "slopes_of_the_formation_energy": {"meV_per_%_of_biaxial_strain": {"(0 0 1)": {"HSE06": -29, "DD-r²SCAN": -27, "r²SCAN": -28}}, "meV_per_%_of_strain_under_uniaxial_stress": {"[1 0 0]": {"HSE06": -24, "DD-r²SCAN": -22, "r²SCAN": -23}, "[1 1 0]": {"HSE06": -10, "DD-r²SCAN": -8, "r²SCAN": -7}, "[0 1 0]": {"HSE06": -7, "DD-r²SCAN": -4, "r²SCAN": -5}}}}], "levels": [{"transition": "(+1/0)", "above_the_valence_band_eV": {"HSE06": 1.18, "DD-r²SCAN": 2.96, "r²SCAN": 0.47}, "growth_of_its_distance_from_the_valence_band_meV_per_GPa": {"HSE06": 22, "DD-r²SCAN": 21, "r²SCAN": 22}, "growth_of_its_distance_from_the_conduction_band_meV_per_GPa": {"HSE06": 83, "DD-r²SCAN": 108, "r²SCAN": 71}}], "agreement_of_the_methods": "Each of the defect's volumes and slopes has 3 methods. Of the 10 that aren't close to zero, they agree on every sign, and their range is a median 18% of the largest size. They agree on the order of the charges' volumes.", "series_in_HSE06": {"hydrostatic_pressure": {"volume_change_%": [-1.5, 0.0, 1.5], "pressure_GPa": [0.52, 0.0, -0.45], "band_gap_eV": [7.754, 7.702, 7.649], "charge_+1": {"change_in_formation_energy_meV": [8, 0, -4], "the_same_at_the_conduction_band_meV": [59, 0, -57], "mean_distance_from_N_to_its_1_nearest_H_Å": [1.031, 1.032, 1.032], "mean_distance_from_H_to_its_1_nearest_N_Å": [1.031, 1.032, 1.032]}, "charge_0": {"change_in_formation_energy_meV": [18, 0, -18], "mean_distance_from_H_to_its_1_nearest_N_Å": [1.014, 1.014, 1.014], "mean_distance_from_N_to_its_1_nearest_H_Å": [1.014, 1.014, 1.014]}, "(+1/0)_above_the_valence_band_eV": [1.195, 1.184, 1.171]}, "biaxial_strain_on_(0 0 1)": {"strain_%": [-2.0, -1.0, 0.0, 1.0, 2.0], "stress_GPa": [-1.82, -0.88, 0.0, 0.78, 1.53], "volume_change_per_unit_strain": 1.85, "band_gap_eV": [7.834, 7.768, 7.702, 7.633, 7.55], "rise_of_the_valence_top_beyond_its_mean_slope_meV": [-1, -1, 0, 4, 21], "charge_+1": {"change_in_formation_energy_meV": [-3, -1, 0, 3, 20], "the_same_at_the_conduction_band_meV": [129, 65, 0, -66, -132], "mean_distance_from_N_to_its_1_nearest_H_Å": [1.032, 1.032, 1.032, 1.032, 1.031], "mean_distance_from_H_to_its_1_nearest_N_Å": [1.032, 1.032, 1.032, 1.032, 1.031]}, "charge_0": {"change_in_formation_energy_meV": [56, 28, 0, -28, -57], "mean_distance_from_H_to_its_1_nearest_N_Å": [1.013, 1.013, 1.014, 1.014, 1.014], "mean_distance_from_N_to_its_1_nearest_H_Å": [1.013, 1.013, 1.014, 1.014, 1.014]}, "(+1/0)_above_the_valence_band_eV": [1.243, 1.213, 1.184, 1.153, 1.107]}, "uniaxial_stress_along_[1 0 0]_unless_another_is_named": {"strain_%": [-1.0, 0.0, 1.0], "stress_GPa": [-0.8, 0.0, 0.8], "volume_change_per_unit_strain": 0.89, "band_gap_eV": [7.733, 7.702, 7.657], "rise_of_the_valence_top_beyond_its_mean_slope_meV": [0, 0, 13], "charge_+1": {"direction": ["[1 1 0]", null, "[1 0 0]"], "change_in_formation_energy_meV": [-12, 0, 4], "the_same_at_the_conduction_band_meV": [19, 0, -42], "mean_distance_from_N_to_its_1_nearest_H_Å": [1.032, 1.032, 1.032], "mean_distance_from_H_to_its_1_nearest_N_Å": [1.032, 1.032, 1.032]}, "charge_0": {"direction": ["[0 1 0]", null, "[1 0 0]"], "change_in_formation_energy_meV": [6, 0, -24], "mean_distance_from_H_to_its_1_nearest_N_Å": [1.014, 1.014, 1.014], "mean_distance_from_N_to_its_1_nearest_H_Å": [1.014, 1.014, 1.014]}, "(+1/0)_above_the_valence_band_eV": [1.203, 1.184, 1.157]}}, "run_times": ["HSE06 relaxation and search for lower states of the perfect supercell, in the DFT code (144 atoms): 24 s on one H200.", "HSE06 relaxation and search for lower states, in the DFT code, 2 runs (145 atoms): 24 s each on one H200.", "HSE06 relaxations and searches for lower states under strain of the perfect supercell, in the DFT code, 2 runs (144 atoms): 36 to 37 s each on one H100.", "HSE06 relaxations and searches for lower states under strain of the perfect supercell, in the DFT code, 3 runs (144 atoms): 38 to 68 s each on one H200.", "HSE06 relaxations and searches for lower states under strain, in the DFT code, 2 runs (145 atoms): 133 to 143 s each on one H200.", "DD-r²SCAN relaxation and search for lower states of the perfect supercell, in the DFT code (144 atoms): 47 s on one H200.", "DD-r²SCAN relaxation and search for lower states, in the DFT code, 2 runs (145 atoms): 36 to 42 s each on one H200.", "r²SCAN relaxation and search for lower states of the perfect supercell, in the DFT code (144 atoms): 97 s on 8 vCPUs (AMD EPYC).", "r²SCAN relaxation and search for lower states, in the DFT code, 2 runs (145 atoms): 84 to 154 s each on 8 vCPUs (AMD EPYC)."]}